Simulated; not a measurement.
{"series": "Adsorption of SiCl4 on rutile SnO₂(110), beyond DFT", "what_changes": "how the surface is ended", "about": "These values are gathered from the members' own records, and the series may have further members that aren't given here. A pair of members is compared in the methods that have both. The methods disagree on it if two put it in opposite orders, each by more than any stated margin, and it's otherwise too close to tell if one is within that margin. Signs are counted likewise. A percentage is null where the mean size is within the margin. Agreement between methods doesn't show that they're right.", "quantities": [{"quantity": "adsorption energy, in eV", "methods_and_checks": ["Plane-wave PAW DFT, with one adsorbate in a periodic slab's cell. A learned potential proposed the poses, r²SCAN+rVV10 relaxed the best, and the other functionals took its lowest structure, which they relaxed again on metals and left as it was elsewhere, so another form may be lower in them. Each value is for the lowest structure found in which the adsorbate stays whole, counted from the clean slab and the free adsorbate, and is negative for binding. A member that reacted in every start, or in effect in its lowest structure, is missing. Reactions weren't searched for and no barrier was calculated, so a member with no remark on a lower product may be only metastable too. Members can also differ in their cell, as each one's coverage shows, and unlike surfaces in their slab's thickness and in how fully they're ended. The methods beyond DFT are single points on r²SCAN+rVV10's structures. The RPA takes the whole slab and PBEsol's orbitals, and rSE adds renormalised single excitations. A CCSD(T)-corrected value is RPA+rSE's on the slab, or failing that r²SCAN+rVV10's, plus CCSD(T)'s difference from it on a capped cluster."], "members": [{"member": "bare rutile SnO₂(110)", "note": "0.8 per nm²; Cl partly bonded to the surface's Sn at 2.91 Å; the search also met a lower product of a reaction, at -2.90 eV in r²SCAN+rVV10; in r²SCAN+rVV10 its class is unchecked against measurements; in RPA+rSE its class is unchecked against measurements", "RPA+rSE": -0.8, "RPA": -0.69, "r²SCAN+rVV10": -0.92, "rev-vdW-DF2": -0.7, "RPBE-D3": -0.58, "HSE06-D3": -1.03, "ωB97M-V": -1.01}, {"member": "fluorinated rutile SnO₂(110), with 4.7 terminal F and 4.7 bridging F per nm²", "note": "0.8 per nm²; no bond to the surface; the search also met a lower product of a reaction, at -1.22 eV in r²SCAN+rVV10; in r²SCAN+rVV10 its class is unchecked against measurements; in RPA+rSE its class is unchecked against measurements", "RPA+rSE": -0.42, "RPA": -0.29, "r²SCAN+rVV10": -0.45, "rev-vdW-DF2": -0.35, "RPBE-D3": -0.35, "HSE06-D3": -0.53, "ωB97M-V": -0.46}, {"member": "hydroxylated rutile SnO₂(110), with 4.7 terminal OH and 4.7 bridging OH per nm²", "note": "0.8 per nm²; hydrogen-bonded; in r²SCAN+rVV10 its class is unchecked against measurements; in RPA+rSE its class is unchecked against measurements", "RPA+rSE": -0.44, "RPA": -0.32, "r²SCAN+rVV10": -0.46, "rev-vdW-DF2": -0.37, "RPBE-D3": -0.4, "HSE06-D3": -0.56, "ωB97M-V": -0.49}], "agreement": {"margin": 0.05, "all methods": {"on_each_member's_sign": {"agree": 3, "disagree": 0}, "on_each_pair's_order": {"agree": 2, "disagree": 0, "too_close_to_tell": 1}}, "RPA against RPA+rSE": {"on_each_member's_sign": {"agree": 3, "disagree": 0}, "on_each_pair's_order": {"agree": 2, "disagree": 0, "too_close_to_tell": 1}, "mean_difference": 0.12, "mean_absolute_difference_as_percent_of_the_mean_size": 21.7, "mean_absolute_difference_in_changes_between_members_as_percent_of_their_mean_size": 5.3}, "r²SCAN+rVV10 against RPA+rSE": {"on_each_member's_sign": {"agree": 3, "disagree": 0}, "on_each_pair's_order": {"agree": 2, "disagree": 0, "too_close_to_tell": 1}, "mean_difference": -0.0567, "mean_absolute_difference_as_percent_of_the_mean_size": 10.2, "mean_absolute_difference_in_changes_between_members_as_percent_of_their_mean_size": 26.3}, "rev-vdW-DF2 against RPA+rSE": {"on_each_member's_sign": {"agree": 3, "disagree": 0}, "on_each_pair's_order": {"agree": 2, "disagree": 0, "too_close_to_tell": 1}, "mean_difference": 0.08, "mean_absolute_difference_as_percent_of_the_mean_size": 14.5, "mean_absolute_difference_in_changes_between_members_as_percent_of_their_mean_size": 7.9}, "RPBE-D3 against RPA+rSE": {"on_each_member's_sign": {"agree": 3, "disagree": 0}, "on_each_pair's_order": {"agree": 2, "disagree": 0, "too_close_to_tell": 1}, "mean_difference": 0.11, "mean_absolute_difference_as_percent_of_the_mean_size": 19.9, "mean_absolute_difference_in_changes_between_members_as_percent_of_their_mean_size": 47.4}, "HSE06-D3 against RPA+rSE": {"on_each_member's_sign": {"agree": 3, "disagree": 0}, "on_each_pair's_order": {"agree": 2, "disagree": 0, "too_close_to_tell": 1}, "mean_difference": -0.153, "mean_absolute_difference_as_percent_of_the_mean_size": 27.7, "mean_absolute_difference_in_changes_between_members_as_percent_of_their_mean_size": 31.6}, "ωB97M-V against RPA+rSE": {"on_each_member's_sign": {"agree": 3, "disagree": 0}, "on_each_pair's_order": {"agree": 2, "disagree": 0, "too_close_to_tell": 1}, "mean_difference": -0.1, "mean_absolute_difference_as_percent_of_the_mean_size": 18.1, "mean_absolute_difference_in_changes_between_members_as_percent_of_their_mean_size": 44.7}}}]}